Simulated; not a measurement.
{"formula": "FrPtP", "space_group": "P2_1/c", "property": "plasma frequency and Fermi velocity", "method": {"name": "r²SCAN+rVV10", "program": "The DFT code and BoltzTraP2 26.3.1", "known_error": "In our tests on 28 metals, its plasma frequencies missed the measured ones by 13% in the median and were mostly too high, most of all in the magnets Fe and FeSn, at 1.7 and 2.6 times the measured."}, "notes": ["BoltzTraP2 interpolated the bands from 1262 irreducible k-points. The sums over the Fermi surface are at 300 K, without spin–orbit coupling. The plasma frequency is Drude's, unscreened. All electrons are taken to have one mean free path λ, which isn't calculated. Correlations that make electrons heavier are left out.", "The remaining notes are on the crystal's structure and ground state.", "Nearly all the compounds of Fr from which the hull is built are copies of like elements' compounds, so a missing competing phase is likelier than usual."], "caution": "Some of these results are doubtful; see the notes after them.", "structure": {"cell": {"a": 7.477, "b": 6.768, "c": 7.482, "beta": 114.1}, "sites": [["Fr", "4e", 0.1484, 0.132, 0.3674], ["Pt", "4e", 0.4464, 0.6245, 0.3373], ["P", "4e", 0.345, 0.6466, 0.5912]], "relaxed_in": "r²SCAN+rVV10", "starting_structure": "a guess, made by putting other elements into another crystal's structure, with its cell estimated from like compounds, by learned potentials and a fit to DFT's volumes"}, "values": {"plasma_frequency_eV": 1.14, "rms_fermi_velocity_1e5_m_per_s": 2.95, "resistivity_times_mean_free_path_1e-16_ohm_m2": 125, "lowest_plasma_frequency_eV": 0.45, "highest_plasma_frequency_eV": 1.55, "resistivity_times_mean_free_path_along_best_axis_1e-16_ohm_m2": 74.3, "resistivity_times_mean_free_path_along_worst_axis_1e-16_ohm_m2": 469}, "ground_state": {"method": "r²SCAN+rVV10", "program": "dft", "energy_above_hull_meV_per_atom": 0, "magnetic_order": "none"}, "notes_on_the_results": {"notes": ["The plasma frequency is 1.55 eV along b, 1.13 at 2° from c and 0.45 at 2° from the normal to the bc plane, with a root mean square of 1.14. On their own k-mesh, these sums have 0.16 states per eV and atom at the Fermi level.", "The resistivity times λ is 74.3 × 10⁻¹⁶ Ω m² along b, 119 at 2° from c and 469 at 2° from the normal to the bc plane, with a harmonic mean of 125.", "In this method it has few carriers, whose number rests on a slight overlap of the bands, so these figures are only rough."]}, "run_times": {"this_property": ["r²SCAN+rVV10 single point with band energies, 7 runs (12 atoms, 150 k-points): from 42 s (bands at 75 k-points) to 8.9 min (bands at 1,262 k-points) on 16 vCPUs (Intel Xeon), summing to 17 min.", "BoltzTraP2, band interpolation and Boltzmann transport, 4 runs (12 atoms, 5 bands): from 2 s (75 irreducible k-points) to 6 s (1,262 irreducible k-points) on 4 vCPUs (AMD EPYC), summing to 12 s.", "Together these used 4.5 vCPU-hours."]}}